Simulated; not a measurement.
{"material": "Ibam Ba₂ZnAs₂(110) on Cmcm Sr₃Sn₂O₇(100)", "family": "junctions of semiconductors and insulators", "design": {"substrate": "Sr3Sn2O7", "film": "Ba2ZnAs2", "fit": 1}, "method": "One abrupt interface between two stoichiometric slabs in vacuum, at 0 K, with the film strained to the substrate. Indices are on the axes of each space group's standard setting. Each crystal was relaxed beforehand in r²SCAN+rVV10 in VASP. The learned potential PET-MAD ranked its faces and endings, and with D3 chose the arrangement, and but for magnetic metals and some other magnets set the film's thinning and inner displacements and each slab's far face, which DFT holds as they are. r²SCAN+rVV10 in our DFT code (PAW, 480 eV, dipole correction) relaxed up to 6 Å on each side of the interface, and the same atoms of each slab alone, for up to three pairs of endings. The values are those of the pair with the highest work of separation less the cost of its two cuts, which is the potential's less what the bare slabs gain in DFT. Band edges are those of the unstrained bulk crystals in HSE06, plus any spin–orbit shift from r²SCAN in VASP, lined up by the atoms' potentials in each slab's middle, and followed to the interface along any field there.", "check_against_measurements": {"summary": "The valence offsets were compared with published measurements on 103 pairs, whatever face was measured, and the conduction offsets on 40, many of them derived from measured gaps. They were 0.91 and 0.93 eV off (root mean square). Half of the valence offsets were within 0.38 eV, but 19 missed by over 1 eV, and the worst by 3.9 eV. Sorted afterwards, those with a face that is said to be made neutral by a partly filled plane, or with a warning of a field, did no better than predicting no change, and those with a gap of over 6 eV were about 1.2 eV off. The work and the dipole are unchecked. About a fifth of the library was added after this comparison: most of its magnets, ordered alloys and semimetals, every crystal of over 24 atoms, and those with Pr, Nd or a noble gas.", "properties": {"valence offset": {"bar": "missed, with a mean error in a change of 0.92 eV, against a bar of 0.35 and 1.76 for predicting no change", "least_change_taken_as_resolved": "0.95 eV"}, "conduction offset": {"bar": "missed, with a mean error in a change of 0.70 eV, against a bar of 0.35 and 1.42 for predicting no change", "least_change_taken_as_resolved": "0.95 eV"}}}, "known_limit": "Our DFT code often warns that a k-mesh, which is shifted off Γ, lacks the crystal's symmetry. For 107 bulk crystals with that warning, the HSE06 gaps were within 0.1 eV of VASP's. Its effect on the slabs is untested.", "warnings": ["Nothing tests how far the two crystals would react in time, or whether this interface could be grown. Other faces, endings or oxygen contents can give very different values."], "substrate": {"formula": "Sr3Sn2O7", "space_group": "Cmcm", "lattice_lengths_A": [20.533, 5.791, 5.709], "face": "(100)", "cells_in_the_ending": 1, "outer_planes_before_relaxing": "Sr₂O₂, Sn₂O₂ at 1.9 Å, O₂ at 2.3 Å", "on_the_relaxed_bare_face": "each element's outermost atom lies at a depth of 0.0 Å for O, 0.2 Å for Sr and 2.0 Å for Sn", "hse06_gap_eV": 4.13, "r2scan_rvv10_gap_without_spin_orbit_coupling_eV": 3.16, "spin_orbit_coupling_included": true, "bare_ionisation_energy_eV": 5.35, "bare_electron_affinity_eV": 1.22}, "film": {"formula": "Ba2ZnAs2", "space_group": "Ibam", "lattice_lengths_A": [6.881, 13.437, 6.543], "face": "(110)", "cells_in_the_ending": 1, "outer_planes_before_relaxing": "Ba, As at 0.8 Å, Ba at 1.7 Å, As at 2.1 Å", "on_the_relaxed_bare_face": "each element's outermost atom lies at a depth of 0.0 Å for Ba, 0.7 Å for As and 2.6 Å for Zn", "note": "The lattice lengths are the unstrained crystal's, and the bare levels the strained film's.", "hse06_gap_eV": 1.12, "r2scan_rvv10_gap_without_spin_orbit_coupling_eV": 0.87, "spin_orbit_coupling_included": true, "bare_ionisation_energy_eV": 2.52, "bare_electron_affinity_eV": 1.4}, "fit": "2 cells of Ba₂ZnAs₂(110) on 3 of Sr₃Sn₂O₇(100), with [1-11] along [01-1], in 99.2 Å² and 224 atoms; the film is strained by +4.3% and −3.7% in the plane and −0.1% along its normal", "values": {"valence_offset_eV": 3.44, "conduction_offset_eV": 0.42, "work_of_separation_J_per_m2": 0.5, "shortest_distance_across_A": 2.65, "interface_dipole_eV": 0.61, "alignment": "staggered (type II), with the lower conduction edge in Sr₃Sn₂O₇ and the higher valence edge in Ba₂ZnAs₂"}, "standard_errors": {}, "definitions": {"valence_offset_eV": "The film's valence edge less the substrate's.", "conduction_offset_eV": "The film's conduction edge less the substrate's.", "work_of_separation_J_per_m2": "The energy to part the interface into two relaxed slabs, with the film still strained.", "shortest_distance_across_A": "The shortest distance between an atom of the substrate and one of the film.", "interface_dipole_eV": "How far joining raises the film's levels against the substrate's, from where a common vacuum level puts them."}, "search": ["the learned potential PET-MAD, with D3's dispersion, relaxed 32 placings, and has a work of separation of 0.56 J/m² for this one", "Sr₃Sn₂O₇ ends, before relaxing and in one cell of its face, in Sr₂O₂, Sn₂O₂ at 1.9 Å, O₂ at 2.3 Å", "Ba₂ZnAs₂ ends, before relaxing and in one cell of its face, in Ba, As at 0.8 Å, Ba at 1.7 Å, As at 2.1 Å"], "other_endings": [], "bonding": "shortest distance across 2.65 Å (Ba–O, the film's atom first); contacts within 1.17 times their covalent radii and 0.7 Å of both atoms' shortest: Ba–O 4.0 per nm² at 2.65–2.87 Å, As–Sr 2.0 per nm² at 3.24–3.38 Å, Ba–Sr 4.0 per nm² at 3.25–4.08 Å", "structure": {"cell_A": [[5.709, 5.791, 0.0], [-11.418, 5.791, 0.0], [0.0, 0.0, 57.6]], "symbols": "O O Sr Sr O O Sn Sn O O Sr Sr O O O O Sn Sn O O Sr Sr O O O O Sr Sr O O Sn Sn O O Sr Sr O O O O Sn Sn O O Sr Sr O O O O Sr Sr O O Sn Sn O O Sr Sr O O O O Sn Sn O O Sr Sr O O O O Sr Sr O O Sn Sn O O Sr Sr O O O O Sn Sn O O Sr Sr O O O O Sr Sr O O Sn Sn O O Sr Sr O O O O Sn Sn O O Sr Sr O O O O Sr Sr O O Sn Sn O O Sr Sr O O O O Sn Sn O O Sr Sr O O Ba As Ba As Zn Zn As Ba As Ba Ba As Ba As Zn Zn As Ba As Ba Ba As Ba As Zn Zn As Ba As Ba Ba As Ba As Zn Zn As Ba As Ba Ba As Ba As Zn Zn As Ba As Ba Ba As Ba As Zn Zn As Ba As Ba Ba As Ba As Zn Zn As Ba As Ba Ba As Ba As Zn Zn As Ba As Ba", "substrate_atoms": 144, "positions_from_the_learned_potential_A": [[-4.27, 7.57, 6.88], [-7.15, 4.01, 6.88], [-4.28, 10.02, 7.1], [-1.44, 7.35, 7.1], [-2.86, 5.78, 8.64], [-5.72, 5.8, 8.63], [-4.28, 7.23, 8.88], [-7.14, 4.35, 8.88], [-2.85, 8.68, 9.2], [-5.7, 8.69, 9.19], [-1.43, 7.26, 10.91], [-4.28, 10.12, 10.91], [-7.14, 4.74, 10.9], [-4.29, 6.84, 10.9], [-2.85, 8.69, 12.62], [-5.71, 8.69, 12.62], [-7.14, 4.35, 12.92], [-4.28, 7.23, 12.92], [-2.85, 5.79, 13.16], [-5.71, 5.79, 13.16], [-1.43, 7.3, 14.73], [-4.28, 10.07, 14.73], [-7.14, 4.03, 14.94], [-4.28, 7.55, 14.94], [-4.28, 10.44, 17.12], [-1.43, 6.93, 17.12], [-4.28, 7.18, 17.33], [-7.14, 4.41, 17.33], [-2.85, 8.69, 18.9], [-5.71, 8.69, 18.9], [-4.28, 10.13, 19.14], [-1.43, 7.24, 19.14], [-2.85, 5.79, 19.44], [-5.71, 5.79, 19.44], [-7.12, 4.35, 21.09], [-4.25, 7.27, 21.1], [-1.58, 7.63, 21.16], [-4.37, 9.79, 21.23], [-8.36, 5.6, 22.88], [0.17, 0.23, 23.04], [-1.45, 7.17, 23.14], [-4.27, 10.16, 23.29], [-3.02, 8.49, 23.54], [-5.89, 8.89, 23.6], [-7.1, 4.25, 24.96], [-4.42, 7.1, 25.01], [-1.19, 6.69, 25.11], [-4.1, 10.64, 25.26], [1.44, 1.78, 6.88], [-7.15, 9.8, 6.88], [1.43, 4.23, 7.1], [-7.15, 7.35, 7.1], [-8.57, 5.78, 8.64], [-0.01, 0.0, 8.63], [-9.99, 7.23, 8.88], [4.28, 4.35, 8.88], [-8.56, 8.68, 9.2], [0.01, 2.9, 9.19], [-7.14, 7.26, 10.91], [1.43, 4.32, 10.91], [4.28, 4.74, 10.9], [-10.0, 6.84, 10.9], [2.85, 2.9, 12.62], [0.0, 2.9, 12.62], [4.28, 4.35, 12.92], [-9.99, 7.23, 12.92], [-8.56, 5.79, 13.16], [0.0, 0.0, 13.16], [-7.14, 7.3, 14.73], [1.43, 4.28, 14.73], [-7.14, 9.82, 14.94], [1.43, 1.76, 14.94], [1.43, 4.65, 17.12], [-7.14, 6.93, 17.12], [-9.99, 7.18, 17.33], [4.28, 4.41, 17.33], [2.85, 2.9, 18.9], [0.0, 2.9, 18.9], [1.43, 4.34, 19.14], [-7.14, 7.24, 19.14], [-8.56, 5.79, 19.44], [0.0, 0.0, 19.44], [-7.07, 10.14, 21.14], [-9.92, 7.19, 21.14], [-7.19, 7.65, 21.21], [1.41, 3.91, 21.19], [3.04, 5.61, 22.95], [0.21, 5.99, 22.73], [-7.17, 7.24, 23.26], [1.38, 4.37, 23.18], [2.67, 2.76, 23.57], [-0.23, 3.11, 23.5], [4.04, 4.43, 25.09], [1.1, 1.58, 25.03], [-7.02, 6.79, 25.29], [1.46, 4.82, 25.19], [1.44, 7.57, 6.88], [-1.44, 4.01, 6.88], [-4.28, 4.23, 7.1], [-1.44, 1.55, 7.1], [2.85, 5.78, 8.64], [-0.01, 5.8, 8.63], [1.43, 7.23, 8.88], [-1.43, 4.35, 8.88], [-2.85, 2.89, 9.2], [-5.7, 2.9, 9.19], [-1.43, 1.47, 10.91], [-4.28, 4.32, 10.91], [-1.43, 4.74, 10.9], [1.42, 6.84, 10.9], [-2.85, 2.9, 12.62], [-5.71, 2.9, 12.62], [-1.43, 4.35, 12.92], [1.43, 7.23, 12.92], [2.85, 5.79, 13.16], [0.0, 5.79, 13.16], [-1.43, 1.51, 14.73], [-4.28, 4.28, 14.73], [-1.43, 4.03, 14.94], [1.43, 7.55, 14.94], [-4.28, 4.65, 17.12], [-1.43, 1.14, 17.12], [1.43, 7.18, 17.33], [-1.43, 4.41, 17.33], [-2.85, 2.9, 18.9], [-5.71, 2.9, 18.9], [-4.28, 4.34, 19.14], [-1.43, 1.45, 19.14], [2.85, 5.79, 19.44], [-0.0, 5.79, 19.44], [-1.36, 4.34, 21.1], [1.5, 7.26, 21.05], [-1.42, 1.81, 21.17], [-4.37, 3.96, 21.13], [-2.69, 5.57, 22.89], [-5.52, 6.04, 22.9], [-1.46, 1.46, 23.18], [-4.35, 4.37, 23.08], [-3.04, 2.75, 23.27], [-5.89, 3.02, 23.3], [-1.86, 4.27, 24.99], [1.31, 7.27, 24.75], [-1.59, 1.26, 25.32], [-4.33, 4.57, 25.1], [1.82, 2.89, 50.72], [0.41, 5.79, 50.05], [-2.41, 1.33, 49.17], [-7.37, 9.76, 48.72], [1.57, 4.64, 48.1], [0.26, 7.46, 48.14], [0.58, 2.34, 47.67], [-4.45, 10.76, 47.29], [1.54, 6.35, 46.25], [3.03, 3.46, 45.47], [-1.26, 1.65, 44.8], [-5.48, 10.34, 43.97], [0.44, 5.9, 43.09], [1.16, 2.78, 42.64], [-4.21, 9.18, 42.05], [0.16, 0.51, 42.1], [3.36, 6.91, 41.51], [-7.34, 9.58, 41.06], [-9.99, 5.14, 40.18], [0.07, 2.25, 39.35], [1.48, 6.24, 38.68], [2.98, 3.35, 37.86], [-5.38, 10.48, 36.97], [-1.81, 1.57, 36.52], [1.39, 7.98, 35.93], [2.91, 5.1, 35.99], [0.4, 5.71, 35.39], [1.12, 2.59, 34.94], [-7.25, 9.73, 34.06], [2.81, 6.84, 33.24], [-4.34, 10.83, 32.57], [0.01, 2.17, 31.85], [3.1, 3.56, 30.73], [0.93, 6.12, 30.42], [-1.58, 6.74, 29.81], [-0.14, 3.78, 29.92], [-5.41, 10.34, 29.35], [-1.66, 1.36, 28.19], [1.25, 2.7, 28.08], [0.04, 5.68, 27.33], [-1.04, 8.68, 50.72], [-8.15, 5.79, 50.05], [-5.26, 7.12, 49.17], [-4.51, 3.97, 48.72], [-6.99, 4.64, 48.1], [-8.3, 7.46, 48.14], [-2.27, 8.13, 47.67], [-1.6, 4.97, 47.29], [-7.02, 6.35, 46.25], [-5.53, 3.46, 45.47], [-4.12, 7.44, 44.8], [-2.62, 4.55, 43.97], [-8.13, 5.9, 43.09], [-1.7, 8.57, 42.64], [-1.35, 3.39, 42.05], [-2.69, 6.3, 42.1], [-5.2, 6.91, 41.51], [-4.48, 3.79, 41.06], [-1.43, 5.14, 40.18], [-2.79, 8.04, 39.35], [-7.08, 6.24, 38.68], [-5.59, 3.35, 37.86], [-2.53, 4.69, 36.97], [-4.66, 7.37, 36.52], [-7.17, 7.98, 35.93], [-5.66, 5.1, 35.99], [-8.16, 5.71, 35.39], [-1.74, 8.38, 34.94], [-4.39, 3.94, 34.06], [-5.75, 6.84, 33.24], [-1.48, 5.03, 32.57], [-2.88, 7.85, 31.73], [-5.38, 3.48, 30.58], [-7.6, 6.14, 30.55], [-10.28, 6.82, 29.94], [-2.87, 9.68, 29.96], [-2.46, 4.45, 29.04], [-4.68, 7.23, 29.01], [-1.8, 8.51, 28.02], [-8.63, 5.72, 27.4]], "relaxed_positions_A": [[-4.27, 7.57, 6.88], [-7.15, 4.01, 6.88], [-4.28, 10.02, 7.1], [-1.44, 7.35, 7.1], [-2.86, 5.78, 8.64], [-5.72, 5.8, 8.63], [-4.28, 7.23, 8.88], [-7.14, 4.35, 8.88], [-2.85, 8.68, 9.2], [-5.7, 8.69, 9.19], [-1.43, 7.26, 10.91], [-4.28, 10.12, 10.91], [-7.14, 4.74, 10.9], [-4.29, 6.84, 10.9], [-2.85, 8.69, 12.62], [-5.71, 8.69, 12.62], [-7.14, 4.35, 12.92], [-4.28, 7.23, 12.92], [-2.85, 5.79, 13.16], [-5.71, 5.79, 13.16], [-1.43, 7.3, 14.73], [-4.28, 10.07, 14.73], [-7.14, 4.03, 14.94], [-4.28, 7.55, 14.94], [-4.28, 10.44, 17.12], [-1.43, 6.93, 17.12], [-4.28, 7.18, 17.33], [-7.14, 4.41, 17.33], [-2.85, 8.69, 18.9], [-5.71, 8.69, 18.9], [-4.28, 10.13, 19.14], [-1.43, 7.24, 19.14], [-2.85, 5.79, 19.44], [-5.71, 5.79, 19.44], [-7.11, 4.35, 21.12], [-4.25, 7.27, 21.13], [-1.57, 7.63, 21.15], [-4.36, 9.78, 21.21], [-8.37, 5.6, 22.85], [0.16, 0.21, 22.98], [-1.46, 7.17, 23.14], [-4.28, 10.16, 23.29], [-3.05, 8.47, 23.52], [-5.92, 8.9, 23.58], [-7.12, 4.21, 25.01], [-4.43, 7.08, 25.04], [-1.21, 6.7, 25.1], [-4.09, 10.66, 25.24], [1.44, 1.78, 6.88], [-7.15, 9.8, 6.88], [1.43, 4.23, 7.1], [-7.15, 7.35, 7.1], [-8.57, 5.78, 8.64], [-0.01, 0.0, 8.63], [-9.99, 7.23, 8.88], [4.28, 4.35, 8.88], [-8.56, 8.68, 9.2], [0.01, 2.9, 9.19], [-7.14, 7.26, 10.91], [1.43, 4.32, 10.91], [4.28, 4.74, 10.9], [-10.0, 6.84, 10.9], [2.85, 2.9, 12.62], [0.0, 2.9, 12.62], [4.28, 4.35, 12.92], [-9.99, 7.23, 12.92], [-8.56, 5.79, 13.16], [0.0, 0.0, 13.16], [-7.14, 7.3, 14.73], [1.43, 4.28, 14.73], [-7.14, 9.82, 14.94], [1.43, 1.76, 14.94], [1.43, 4.65, 17.12], [-7.14, 6.93, 17.12], [-9.99, 7.18, 17.33], [4.28, 4.41, 17.33], [2.85, 2.9, 18.9], [0.0, 2.9, 18.9], [1.43, 4.34, 19.14], [-7.14, 7.24, 19.14], [-8.56, 5.79, 19.44], [0.0, 0.0, 19.44], [-7.06, 10.13, 21.18], [-9.91, 7.19, 21.18], [-7.19, 7.64, 21.2], [1.4, 3.91, 21.17], [3.01, 5.6, 22.9], [0.18, 5.98, 22.71], [-7.18, 7.23, 23.27], [1.37, 4.36, 23.17], [2.63, 2.72, 23.55], [-0.25, 3.1, 23.44], [3.99, 4.43, 25.15], [1.03, 1.58, 25.08], [-7.01, 6.77, 25.27], [1.43, 4.82, 25.16], [1.44, 7.57, 6.88], [-1.44, 4.01, 6.88], [-4.28, 4.23, 7.1], [-1.44, 1.55, 7.1], [2.85, 5.78, 8.64], [-0.01, 5.8, 8.63], [1.43, 7.23, 8.88], [-1.43, 4.35, 8.88], [-2.85, 2.89, 9.2], [-5.7, 2.9, 9.19], [-1.43, 1.47, 10.91], [-4.28, 4.32, 10.91], [-1.43, 4.74, 10.9], [1.42, 6.84, 10.9], [-2.85, 2.9, 12.62], [-5.71, 2.9, 12.62], [-1.43, 4.35, 12.92], [1.43, 7.23, 12.92], [2.85, 5.79, 13.16], [0.0, 5.79, 13.16], [-1.43, 1.51, 14.73], [-4.28, 4.28, 14.73], [-1.43, 4.03, 14.94], [1.43, 7.55, 14.94], [-4.28, 4.65, 17.12], [-1.43, 1.14, 17.12], [1.43, 7.18, 17.33], [-1.43, 4.41, 17.33], [-2.85, 2.9, 18.9], [-5.71, 2.9, 18.9], [-4.28, 4.34, 19.14], [-1.43, 1.45, 19.14], [2.85, 5.79, 19.44], [0.0, 5.79, 19.44], [-1.35, 4.33, 21.13], [1.5, 7.26, 21.07], [-1.43, 1.81, 21.15], [-4.39, 3.97, 21.12], [-2.71, 5.58, 22.87], [-5.54, 6.02, 22.88], [-1.47, 1.44, 23.15], [-4.35, 4.36, 23.08], [-3.06, 2.74, 23.22], [-5.91, 3.02, 23.29], [-1.83, 4.25, 25.0], [1.33, 7.26, 24.77], [-1.6, 1.25, 25.22], [-4.3, 4.54, 25.09], [1.82, 2.94, 50.79], [0.42, 5.85, 50.13], [-2.4, 1.38, 49.24], [-7.36, 9.81, 48.79], [1.58, 4.69, 48.17], [0.27, 7.51, 48.21], [0.59, 2.39, 47.75], [-4.45, 10.82, 47.36], [1.55, 6.41, 46.33], [3.04, 3.51, 45.54], [-1.25, 1.7, 44.87], [-5.47, 10.39, 44.05], [0.44, 5.95, 43.16], [1.16, 2.83, 42.71], [-4.2, 9.24, 42.12], [0.17, 0.56, 42.18], [3.37, 6.97, 41.59], [-7.33, 9.64, 41.14], [-9.99, 5.19, 40.25], [0.07, 2.31, 39.43], [1.49, 6.29, 38.76], [2.98, 3.4, 37.93], [-5.38, 10.54, 37.05], [-1.8, 1.63, 36.6], [1.4, 8.03, 36.01], [2.91, 5.15, 36.06], [0.41, 5.76, 35.47], [1.12, 2.64, 35.02], [-7.24, 9.78, 34.14], [2.82, 6.89, 33.31], [-4.33, 10.88, 32.64], [-0.02, 2.21, 31.84], [3.11, 3.59, 30.83], [0.99, 6.21, 30.47], [-1.55, 6.82, 29.9], [-0.07, 3.9, 29.98], [-5.4, 10.37, 29.39], [-1.68, 1.4, 28.65], [1.26, 2.76, 28.09], [-0.02, 5.74, 27.39], [-1.03, 8.74, 50.79], [-8.15, 5.85, 50.13], [-5.26, 7.17, 49.24], [-4.51, 4.02, 48.79], [-6.99, 4.69, 48.17], [-8.3, 7.51, 48.21], [-2.27, 8.18, 47.75], [-1.59, 5.03, 47.36], [-7.02, 6.41, 46.33], [-5.52, 3.51, 45.54], [-4.11, 7.49, 44.87], [-2.62, 4.6, 44.05], [-8.12, 5.95, 43.16], [-1.69, 8.62, 42.71], [-1.35, 3.44, 42.12], [-2.69, 6.35, 42.18], [-5.19, 6.97, 41.59], [-4.48, 3.85, 41.14], [-1.42, 5.19, 40.25], [-2.78, 8.1, 39.43], [-7.07, 6.29, 38.76], [-5.58, 3.4, 37.93], [-2.52, 4.75, 37.05], [-4.66, 7.42, 36.6], [-7.17, 8.03, 36.01], [-5.65, 5.15, 36.06], [-8.16, 5.76, 35.47], [-1.73, 8.44, 35.02], [-4.39, 3.99, 34.14], [-5.75, 6.89, 33.31], [-1.48, 5.09, 32.64], [-2.85, 7.95, 31.82], [-5.41, 3.54, 30.73], [-7.58, 6.21, 30.59], [-10.15, 6.85, 29.98], [-2.88, 9.74, 29.99], [-2.47, 4.55, 29.17], [-4.65, 7.25, 29.11], [-1.75, 8.58, 28.05], [-8.62, 5.77, 27.43]], "largest_force_eV_per_A": 0.052}, "run_times": ["structure search with the learned potential PET-MAD and D3 (224 atoms): 392 s on 16 vCPUs (Intel Xeon).", "r²SCAN+rVV10 potentials and edges of a bulk crystal in our DFT code, 2 runs (10 to 24 atoms): 11 s each on 16 vCPUs (AMD EPYC).", "HSE06 band edges of a bulk crystal in our DFT code (24 atoms): 8 s on 60 vCPUs (AMD EPYC).", "HSE06 band edges of a bulk crystal in our DFT code (10 atoms): 13 s on 16 vCPUs (AMD EPYC).", "r²SCAN+rVV10 relaxation of a slab in our DFT code, 3 runs (80 to 224 atoms): 54 to 2,301 s each on 16 vCPUs (AMD EPYC, Intel Xeon).", "r²SCAN+rVV10 single point of a slab in our DFT code, 3 runs (80 to 224 atoms): 99 to 686 s each on 16 vCPUs (AMD EPYC)."]}